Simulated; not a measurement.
{"formula": "NaLaP2Se6", "space_group": "P-1", "property": "orbital make-up of the electronic states", "method": {"name": "r²SCAN+rVV10, with Löwdin's projections of the states", "program": "our DFT code", "known_error": "In our tests on 61 crystals, our DFT code and VASP agreed within 0.05 eV on a centre and 1 point on a share nine times in ten, but another choice of orbitals often changes a share by 10 to 60% of itself, and typically moves a centre by 0.1 eV, or by 0.3 for an early metal's d and 0.7 for a metal's p."}, "notes": ["Our DFT code projects the states on free atoms' orbitals, made orthogonal by Löwdin's method, and our own script averages over energy, so counts and shares are approximate.", "A shell's centre is the mean energy of the middle 80% of its filled states, over all its element's atoms, and its marks are the means around their 10% and 90% points. Its count includes its share of the bonds, so a formally empty shell has one too.", "Energies are from the valence-band top, and states are counted down to −12 eV, or −17 for La 5d, P 3p and Se 4p. A shell may have gaps between its marks, so its centre is a mean and needn't be a level. Weight in a distant band can pull a mark far out, and the centre too.", "The shares of the highest filled and the lowest empty state are means over any states that are degenerate with them. Those within 0.3 eV can differ, since a flatter band nearby can outweigh that state.", "The rest of the states lies in shells that aren't named, such as most elements' outer s, or in no orbital, as between the atoms. Most metals' empty p shells aren't projected on, so their neighbours' counts and shares take in part of that weight.", "The d shell of La is wide enough to take in part of the neighbours' states, so its weight in the filled states can be too high.", "The f shell of La is empty in the free atom, so its count is mixed in from other states, and its weight in the filled states depends much on the projection.", "r²SCAN puts the empty f levels of La too low, so their share of the lowest empty states can be too high.", "These states are calculated without spin–orbit coupling, which would split Se 4p.", "The remaining notes are on the crystal's structure and ground state.", "The gap in r²SCAN+rVV10 is typically 20 to 30% too narrow, by our tests."], "structure": {"cell": {"a": 7.237, "b": 7.486, "c": 9.734, "alpha": 88.31, "beta": 86.79, "gamma": 88.26}, "sites": [["Na", "2i", 0.0236, 0.096, 0.2273], ["La", "2i", 0.4827, 0.6135, 0.2514], ["P", "2i", 0.1382, 0.5364, 0.5343], ["P", "2i", 0.4406, 0.8912, 0.9404], ["Se", "2i", 0.1155, 0.5289, 0.759], ["Se", "2i", 0.1937, 0.7987, 0.4432], ["Se", "2i", 0.1981, 0.797, 0.0628], ["Se", "2i", 0.3285, 0.3215, 0.4571], ["Se", "2i", 0.3369, 0.3158, 0.0561], ["Se", "2i", 0.3822, 0, 0.7372]], "relaxed_in": "r²SCAN+rVV10", "starting_structure": "a guess, made by putting other elements into another crystal's structure, and relaxing or resizing it with learned potentials"}, "values": {"filled_shells": {"La 5d": {"electrons_per_atom": 1.7, "centre_eV": null, "lower_mark_eV": null, "upper_mark_eV": -0.8}, "La 4f": {"electrons_per_atom": 0.2, "centre_eV": -1.21, "lower_mark_eV": -3.2, "upper_mark_eV": -0.5}, "P 3p": {"electrons_per_atom": 3.0, "centre_eV": null, "lower_mark_eV": null, "upper_mark_eV": -2.8}, "Se 4p": {"electrons_per_atom": 4.5, "centre_eV": -2.06, "lower_mark_eV": -5.4, "upper_mark_eV": -0.5}}, "shares_within_0.3_eV_of_the_valence_band_top_percent": {"Se 4p": 92, "P 3p": 2, "La 5d": 2, "La 4f": 1, "the rest": 4}, "shares_within_0.3_eV_of_the_conduction_band_bottom_percent": {"Se 4p": 37, "La 5d": 14, "La 4f": 13, "P 3p": 8, "the rest": 28}, "shares_of_the_highest_filled_state_percent": {"Se 4p": 96, "La 4f": 1, "P 3p": 1, "the rest": 2}, "shares_of_the_lowest_empty_state_percent": {"Se 4p": 40, "P 3p": 19, "La 5d": 14, "La 4f": 3, "the rest": 24}}, "ground_state": {"method": "r²SCAN+rVV10", "program": "our DFT code", "energy_above_hull_meV_per_atom": 0, "magnetic_order": "none"}, "notes_on_the_results": {"notes": ["Part of La 5d lies far down, among the s bands, which pull its lower mark down to −11.3 eV, and can pull its centre too, which comes out at −2.88 eV, so neither is given as a value.", "Part of P 3p lies far down, among the s bands, which pull its lower mark down to −12.8 eV, and can pull its centre too, which comes out at −6.37 eV, so neither is given as a value."]}, "run_times": {"this_property": ["Our DFT code, r²SCAN+rVV10 single point with density of states (20 atoms, 48 k-points, 384-point k-mesh for the density of states): 2.7 min on 16 vCPUs (Intel Xeon)."]}}